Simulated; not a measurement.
{"formula": "LiCe4OS6", "space_group": "P6_3mc", "property": "a calculation that gave no result", "of": {"calculation": "relaxation and ground state"}, "method": {"name": "r²SCAN", "program": "dft"}, "structure": {"cell": {"a": 9.232, "c": 6.812}, "sites": [["Li", "2a", 0, 0, 0], ["Ce", "2b", "1/3", "2/3", 0.2337], ["Ce", "6c", 0.1945, 0.8055, 0.6954], ["O", "2b", "1/3", "2/3", 0.5797], ["S", "6c", 0.1303, 0.8697, 0.3036], ["S", "6c", 0.4686, 0.5314, 0.9743]], "relaxed_in": null, "starting_structure": "a guess, made by putting other elements into another crystal's structure, and relaxing or resizing it with learned potentials"}, "notes_on_the_results": {"notes": ["It was stopped before it finished."]}, "run_times": {"relaxation_and_ground_state": ["The learned potential PET-MAD, first guess at the structure, which DFT may not use (24 atoms): 13 s on 4 vCPUs (AMD EPYC).", "r²SCAN single point (24 atoms, 36 k-points, spin-polarised): 7.6 min on 4 vCPUs (Intel Xeon).", "r²SCAN single point, 43 runs: from 1.9 min to 71 min (both of those: 24 atoms, 150 k-points, spin-polarised, light settings) on 16 vCPUs, summing to 18 h.", "r²SCAN single point, 4 runs (spin-polarised): from 72 min (24 atoms, 288 k-points) to 2.8 h (48 atoms, 108 k-points, light settings) on 32 vCPUs, summing to 7.9 h.", "r²SCAN relaxation, 4 runs (24 atoms, spin-polarised, 7 steps): from 6.7 min (96 k-points) to 33 min (288 k-points) on 16 vCPUs, summing to 60 min.", "r²SCAN relaxation, 2 runs (spin-polarised, 10 steps): 95 min (24 atoms, 192 k-points) and 3.9 h (48 atoms, 45 k-points) on 32 vCPUs (Intel Xeon).", "r²SCAN single point, 5 runs (24 atoms, spin-polarised, light settings): from 70 s (80 k-points) to 12 min (150 k-points) on 16 vCPUs, summing to 31 min.", "r²SCAN single point, with its SCF unconverged, 8 runs (spin-polarised): from 7.3 min (24 atoms, 90 k-points, light settings) to 61 min (48 atoms, 144 k-points) on 16 vCPUs, summing to 4.4 h.", "r²SCAN relaxation, with its SCF unconverged, 4 runs (spin-polarised): from 7.8 min (24 atoms, 96 k-points) to 31 min (48 atoms, 45 k-points) on 16 vCPUs, summing to 78 min.", "r²SCAN relaxation, with its SCF unconverged (24 atoms, 96 k-points, spin-polarised, 2 steps): 63 min on 32 vCPUs (Intel Xeon).", "r²SCAN relaxation (24 atoms, 80 k-points, spin-polarised, 7 steps): 4.6 min on 16 vCPUs (Intel Xeon).", "Together these used 866 vCPU-hours."]}}